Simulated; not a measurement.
{"formula": "CsRaSiO3(OH)", "space_group": "P2_1", "property": "band gap", "method": {"name": "HSE06, without phonons or spin–orbit coupling, but for the values that name the coupling", "program": "dft", "known_error": "In our tests on crystals other than halides to which it gave 4 to 6 eV, HSE06 missed 14 measured band gaps by 0.4 eV on average, nearly always too narrow, and 28 edges of absorption by as much, either way."}, "notes": ["The change that spin–orbit coupling makes to the gap is from HSE06 made self-consistent with it.", "The remaining notes are on the crystal's structure and ground state.", "Nearly all the compounds of Ra from which the hull is built are copies of like elements' compounds, so a missing competing phase is likelier than usual."], "caution": "The crystal's structure or ground state is in some doubt; see the notes after the results.", "values": {"band_gap_eV": 5.27, "gap_type": "direct", "valence_top_at": "Γ", "conduction_bottom_at": "Γ", "least_direct_gap_eV": 5.27, "band_gap_with_spin_orbit_eV": 5.26, "least_direct_gap_with_spin_orbit_eV": 5.26}, "structure": {"cell": {"a": 6.084, "b": 8.356, "c": 6.13, "beta": 117.49}, "sites": [["Cs", "2a", 0.2136, 0, 0.3522], ["Ra", "2a", 0.5022, 0.728, 0.0111], ["H", "2a", 0.0494, 0.7082, 0.468], ["Si", "2a", 0.1241, 0.4695, 0.319], ["O", "2a", 0.1734, 0.9741, 0.8564], ["O", "2a", 0.1939, 0.6479, 0.4793], ["O", "2a", 0.2007, 0.3329, 0.5317], ["O", "2a", 0.2832, 0.4647, 0.1679]], "relaxed_in": "r²SCAN", "starting_structure": "a guess, made by putting other elements into another crystal's structure, with its cell estimated from like compounds, by learned potentials and a fit to DFT's volumes"}, "ground_state": {"method": "r²SCAN", "program": "dft", "energy_above_hull_meV_per_atom": 47, "band_gap_eV": 4.3, "band_gap_with_spin_orbit_eV": 4.3, "magnetic_order": "none"}, "notes_on_the_results": {"notes": ["The remaining notes are on the crystal's structure and ground state.", "The crystal's relaxation moved far from the starting structure."]}, "run_times": {"this_property": ["HSE06 single point with band energies (16 atoms, 3×3×3 k-mesh, bands at 7 k-points): 27 s on 16 vCPUs (Intel Xeon).", "HSE06 single point (16 atoms, 20 k-points): 17 s on 16 vCPUs (Intel Xeon).", "HSE06+SOC single point (16 atoms, 20 k-points): 5.0 min on 32 vCPUs (Intel Xeon).", "Together these used 2.9 vCPU-hours."]}}